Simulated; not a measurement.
{"formula": "Fr3RhH6", "space_group": "Fm-3m", "property": "effective masses", "method": {"name": "r²SCAN without spin–orbit coupling or phonons, as the bare bands' conductivity masses, averaged over each edge's carriers at 300 K", "program": "The DFT code and BoltzTraP2 26.3.1"}, "notes": ["The distance to the next band is the least at one k-point, among the states within 0.1 eV of the edge.", "Spin–orbit coupling on its heavy atoms can change the masses markedly.", "Spin–orbit coupling splits a degenerate valence top, and in our tests on nine cubic crystals made the holes' density-of-states mass 1.8 times lighter.", "The remaining notes are on the crystal's structure and ground state.", "Nearly all the compounds of Fr from which the hull is built are copies of like elements' compounds, so a missing competing phase is likelier than usual.", "The gap in r²SCAN is typically 20 to 30% too narrow, by our tests."], "caution": "Some of these results are doubtful; see the notes after them.", "structure": {"cell": {"a": 9.295}, "sites": [["Fr", "4a", 0, 0, 0], ["Fr", "8c", 0.25, 0.25, 0.25], ["Rh", "4b", 0.5, 0.5, 0.5], ["H", "24e", 0.32, 0, 0]], "relaxed_in": "r²SCAN", "starting_structure": "a guess, made by putting other elements into another crystal's structure, with its cell estimated from like compounds, by learned potentials and a fit to DFT's volumes"}, "values": {"electron_mass_mₑ": 0.56, "electron_density_of_states_mass_mₑ": 1.1, "effective_density_of_conduction_states_at_300_K_per_cm3": 2.9e+19, "conduction_bottom_at": "Γ", "distance_to_the_next_conduction_band_eV": 0.0, "hole_mass_mₑ": 30, "hole_density_of_states_mass_mₑ": 34, "effective_density_of_valence_states_at_300_K_per_cm3": 4.9e+21, "valence_top_at": "Γ", "distance_to_the_next_valence_band_eV": 0.0}, "ground_state": {"method": "r²SCAN", "program": "dft", "energy_above_hull_meV_per_atom": 0, "magnetic_order": "none"}, "notes_on_the_results": {"notes": ["Two bands meet at the conduction bottom, to within 5 meV.", "Three bands meet at the valence top, to within 5 meV."], "on_the_method": {"known_error": "We have no test on bands as narrow as its holes', whose masses depend strongly on the functional, and whose real carriers often hop as small polarons."}}, "run_times": {"this_property": ["r²SCAN single point with band energies, 4 runs (10 atoms, 4×4×4 k-mesh): from 6 s (bands at 1 k-point) to 26 s (bands at 92 k-points) on 4 vCPUs (Intel Xeon), summing to 55 s.", "r²SCAN single point with band energies, 3 runs (10 atoms, 4×4×4 k-mesh): from 15 s (bands at 182 k-points) to 19 s (bands at 320 k-points) on 16 vCPUs (Intel Xeon), summing to 52 s.", "BoltzTraP2, band interpolation and Boltzmann transport (10 atoms, 5 bands, 312 irreducible k-points): 12 s on 4 vCPUs (AMD EPYC).", "Together these used 18 vCPU-minutes."]}}